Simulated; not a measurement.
{"property": "how strain changes a point defect's energies", "host": "zircon-type HfSiO4", "formula": "HfSiO4", "defect": "N on a site of O", "symbol": "N_O", "method": "Plane-wave PAW DFT, in a supercell of 180 sites with one k-point away from Γ, Gaussian smearing of 0.01 eV and no symmetry, at 0 K and without vibrations, dispersion or spin–orbit coupling. Each charge starts from its own lowest site, structure and spin, which a search of many sites, rebonded shapes and random moves had found in r²SCAN and HSE06, without strain and with an older build. HSE06 relaxed the atoms to 0.005 eV/Å without strain, and to 0.01 at each strain of the series. DD-r²SCAN and r²SCAN each moved the atoms again, without strain. Each method has its own lattice and elastic constants, and its cutoff's middle is 510 eV in HSE06, 570 eV in DD-r²SCAN and 570 eV in r²SCAN. DD-r²SCAN is a dielectric-dependent global hybrid on r²SCAN, whose 26.9% of exact exchange is the inverse of r²SCAN's optical permittivity. Each relaxed cell was searched for lower electronic states, with an open shell's net spin held. A strained one starts from the unstrained structure and magnetic order, so another form may come lower under strain. Dipoles come from the stress less the perfect supercell's, averaged over the defect's own symmetry. Charged formation energies have Kumagai and Oba's correction, with r²SCAN's static permittivity and its slope in the strain. Their dipoles take the band edge's own slope, in place of the program's estimated offset.", "known_error": "Against measurements, and as a share of their mean size, HSE06 missed the volumes of 12 dopants in Si, Ge, GaAs and diamond by 20% on average, the pressure shifts of 16 levels in Si, Ge, GaAs and InP by 19%, and the traceless dipoles of 6 defects in Si and diamond by 26%, with every clear sign right. Most of those levels' shifts are largely the band's own. No other host was checked, and so no oxide or nitride.", "definitions": "Strain and stress are positive in tension. The conventional cell's a lies along x and its b in the plane of x and y, and tensors are listed as xx, yy, zz, yz, xz and xy. The elastic dipole is minus the formation energy's slope in the strain, with the atoms' chemical potentials fixed. The relaxation volume is that energy's slope in the pressure, where 1 Å³ is 6.24 meV/GPa. It's the crystal's change of volume at a fixed number of sites. An atom's listed neighbours are only its nearest, and may leave out bonds that are over about a tenth longer. A charged defect's values depend on where its electrons go, and have the Fermi level tied to the valence band's top unless they name the conduction band. Where a strain splits either edge, dipoles and slopes take its mean, while the series takes the highest valence state and the lowest conduction one. Under biaxial strain the crystal is a film on the named plane with a free face, and under uniaxial stress a bar along the named direction with free sides, both by linear elasticity. Slopes are for the printed orientation under each equivalent plane or direction. The series takes at each sign the one that lowers the energy most, as if the defect could turn. Each charge is oriented and turned by itself, so the difference of two charges' printed slopes needn't be a level's. The values hold only for the printed form and its copies under the host's symmetry. Any form on an unlike site or along an unlike bond wasn't strained, though it can lie close in energy and have slopes of the other sign.", "notes": ["By the search it can also take the charge +1, +2 and +5, at which it wasn't strained.", "All the methods share a supercell and k-point that needn't have the host's symmetry. Where an unpaired electron has nearly equal orbitals to choose from, that can pick one or turn the dipole."], "host_crystal": {"space_group": "I4_1/amd", "a_b_c_Å": {"HSE06": [6.591, 6.591, 5.958], "DD-r²SCAN": [6.552, 6.552, 5.937], "r²SCAN": [6.581, 6.581, 5.971]}, "volume_per_atom_Å3": {"HSE06": 10.78, "DD-r²SCAN": 10.62, "r²SCAN": 10.78}, "bulk_modulus_GPa": {"HSE06": 231, "DD-r²SCAN": 248, "r²SCAN": 235}, "elastic_constants_in_HSE06_GPa": {"C11": 438, "C12": 66, "C13": 155, "C33": 507, "C44": 116, "C66": 53}, "band_gap_eV": {"HSE06": 7.24, "DD-r²SCAN": 8.67, "r²SCAN": 5.99}, "gap_under_pressure_meV_per_GPa": {"HSE06": 24.6, "DD-r²SCAN": 24.3, "r²SCAN": 24.8}, "dipole_to_add_per_unit_charge_for_the_conduction_band_in_HSE06_eV": [5.8, 5.8, 5.3, 0.0, 0.0, 0.0]}, "states": [{"charge": 0, "net_spin_μB": 1, "structure_in_HSE06": {"point_group_within_0.04_Å": "m", "in_words": "One N has 1 Si at 1.71 Å and 2 Hf at 2.17 to 2.27 Å, and lies on a site of O, which in the perfect crystal has 3 neighbours at a mean 2.00 Å. The largest moments, in μB, are 0.74 on N.", "nearest_atoms_Å": ["N 0.00 0.00 0.00", "Si 0.00 -1.30 1.11", "Hf 0.00 2.12 -0.44", "Hf 0.00 -1.22 -1.91"]}, "Bader_charges_and_volumes_in_HSE06": "N -1.45 e and 14.1 Å³; the perfect host's Hf +2.85 e and 9.4 Å³; the perfect host's O -1.54 e and 13.1 Å³; the perfect host's Si +3.30 e and 2.8 Å³", "elastic_dipole_eV": {"HSE06": [1.2, 5.8, 4.4, -1.5, 0.0, 0.0], "DD-r²SCAN": [1.4, 6.4, 4.7, -1.5, 0.0, 0.0], "r²SCAN": [1.4, 5.7, 4.4, -1.5, 0.0, 0.0]}, "relaxation_volume_Å3": {"HSE06": 2.6, "DD-r²SCAN": 2.6, "r²SCAN": 2.5}, "slopes_of_the_formation_energy": {"meV_per_%_of_biaxial_strain": {"(0 0 1)": {"HSE06": -44, "DD-r²SCAN": -49, "r²SCAN": -44}}, "meV_per_%_of_strain_under_uniaxial_stress": {"[1 0 0]": {"HSE06": 3, "DD-r²SCAN": 3, "r²SCAN": 2}, "[0 1 0]": {"HSE06": -45, "DD-r²SCAN": -50, "r²SCAN": -44}}}}, {"charge": -1, "net_spin_μB": 0, "structure_in_HSE06": {"point_group_within_0.1_Å": "m", "in_words": "One N has 1 Si at 1.64 Å and 2 Hf at 2.02 to 2.13 Å, and lies on a site of O, which in the perfect crystal has 3 neighbours at a mean 2.00 Å.", "nearest_atoms_Å": ["N 0.00 0.00 0.00", "Si -1.21 0.00 -1.11", "Hf 1.99 0.00 0.38", "Hf -1.17 0.00 1.78"]}, "Bader_charges_and_volumes_in_HSE06": "N -1.99 e and 14.9 Å³", "elastic_dipole_eV": {"HSE06": [4.4, 4.1, 6.5, 0.0, 1.7, 0.0], "DD-r²SCAN": [4.6, 4.3, 6.7, 0.0, 1.8, 0.0], "r²SCAN": [4.4, 4.1, 6.4, 0.0, 1.7, 0.0]}, "relaxation_volume_Å3": {"HSE06": 3.3, "DD-r²SCAN": 3.2, "r²SCAN": 3.3}, "relaxation_volume_with_the_Fermi_level_at_the_conduction_band_Å3": {"HSE06": -0.7, "DD-r²SCAN": -0.7, "r²SCAN": -0.7}, "slopes_of_the_formation_energy": {"meV_per_%_of_biaxial_strain": {"(0 0 1)": {"HSE06": -46, "DD-r²SCAN": -48, "r²SCAN": -46}}, "meV_per_%_of_strain_under_uniaxial_stress": {"[1 0 0]": {"HSE06": -23, "DD-r²SCAN": -24, "r²SCAN": -23}, "[0 1 0]": {"HSE06": -20, "DD-r²SCAN": -21, "r²SCAN": -20}}}}], "levels": [{"transition": "(0/-1)", "above_the_valence_band_eV": {"HSE06": 2.61, "DD-r²SCAN": 3.49, "r²SCAN": 1.8}, "growth_of_its_distance_from_the_valence_band_meV_per_GPa": {"HSE06": 4, "DD-r²SCAN": 4, "r²SCAN": 4}, "growth_of_its_distance_from_the_conduction_band_meV_per_GPa": {"HSE06": 20, "DD-r²SCAN": 21, "r²SCAN": 20}}], "agreement_of_the_methods": "Each of the defect's volumes and slopes has 3 methods. Of the 10 that aren't close to zero, they agree on every sign, and their range is a median 6% of the largest size. They agree on the order of the charges' volumes.", "series_in_HSE06": {"hydrostatic_pressure": {"volume_change_%": [-1.5, 0.0, 1.5], "pressure_GPa": [3.61, 0.0, -3.33], "band_gap_eV": [7.323, 7.238, 7.152], "charge_0": {"change_in_formation_energy_meV": [57, 0, -55], "mean_distance_from_N_to_its_1_nearest_Si_Å": [1.701, 1.709, 1.717]}, "charge_-1": {"change_in_formation_energy_meV": [70, 0, -73], "mean_distance_from_N_to_its_1_nearest_Si_Å": [1.637, 1.644, 1.65]}, "(0/-1)_above_the_valence_band_eV": [2.622, 2.609, 2.591]}, "biaxial_strain_on_(0 0 1)": {"strain_%": [-2.0, -1.0, 0.0, 1.0, 2.0], "stress_GPa": [-9.11, -4.33, 0.0, 3.88, 7.31], "volume_change_per_unit_strain": 1.39, "band_gap_eV": [7.374, 7.32, 7.238, 7.15, 7.062], "rise_of_the_valence_top_beyond_its_mean_slope_meV": [-2, 1, 0, 5, 11], "charge_0": {"change_in_formation_energy_meV": [98, 46, 0, -41, -76], "mean_distance_from_N_to_its_1_nearest_Si_Å": [1.7, 1.705, 1.709, 1.713, 1.716]}, "charge_-1": {"change_in_formation_energy_meV": [92, 44, 0, -51, -103], "mean_distance_from_N_to_its_1_nearest_Si_Å": [1.634, 1.639, 1.644, 1.648, 1.652]}, "(0/-1)_above_the_valence_band_eV": [2.603, 2.607, 2.609, 2.599, 2.582]}, "uniaxial_stress_along_[1 0 0]_unless_another_is_named": {"strain_%": [-1.0, 0.0, 1.0], "stress_GPa": [-4.05, 0.0, 3.74], "volume_change_per_unit_strain": 0.66, "band_gap_eV": [7.277, 7.238, 7.197], "charge_0": {"direction": ["[1 0 0]", null, "[0 1 0]"], "change_in_formation_energy_meV": [-3, 0, -44], "mean_distance_from_N_to_its_1_nearest_Si_Å": [1.708, 1.709, 1.712]}, "charge_-1": {"direction": ["[0 1 0]", null, "[1 0 0]"], "change_in_formation_energy_meV": [20, 0, -26], "mean_distance_from_N_to_its_1_nearest_Si_Å": [1.642, 1.644, 1.646]}, "(0/-1)_above_the_valence_band_eV": [2.631, 2.609, 2.626]}}, "run_times": ["HSE06 relaxation and search for lower states of the perfect supercell, in the DFT code (180 atoms): 38 s on one H200.", "HSE06 relaxation and search for lower states, in the DFT code (180 atoms): 44 s on one H200.", "HSE06 relaxations and searches for lower states under strain of the perfect supercell, in the DFT code, 4 runs (180 atoms): 69 to 143 s each on one H200.", "HSE06 relaxations and searches for lower states under strain, in the DFT code (180 atoms): 261 s on one H100.", "HSE06 relaxation and search for lower states, in the DFT code (180 atoms): 41 s on one H100.", "HSE06 relaxations and searches for lower states under strain, in the DFT code (180 atoms): 256 s on one H200.", "DD-r²SCAN relaxation and search for lower states of the perfect supercell, in the DFT code (180 atoms): 55 s on one H200.", "DD-r²SCAN relaxation and search for lower states, in the DFT code, 2 runs (180 atoms): 55 to 58 s each on one H200.", "r²SCAN relaxation and search for lower states of the perfect supercell, in the DFT code (180 atoms): 201 s on 16 vCPUs (AMD EPYC).", "r²SCAN relaxation and search for lower states, in the DFT code, 2 runs (180 atoms): 180 to 187 s each on 16 vCPUs (AMD EPYC)."]}